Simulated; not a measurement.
{"formula": "Lu6IO12", "space_group": "R-3", "property": "a calculation that gave no result", "of": {"calculation": "magnetocrystalline anisotropy", "settings": {"functional": "r2SCAN", "self-consistent": false}}, "method": {"name": "magnetocrystalline anisotropy, for the crystal as relaxed in r²SCAN", "program": "dft"}, "notes": ["The remaining notes are on the crystal's structure and ground state.", "Without a U, r²SCAN can turn an insulating oxide or halide with moments into a metal.", "r²SCAN can give a metal moments that are too large, or that the real one lacks, and can choose the wrong order."], "caution": "The crystal's structure or ground state is in some doubt; see the notes after the results.", "structure": {"cell": {"a": 9.677, "c": 9.166}, "sites": [["Lu", "18f", 0.0382, 0.2516, 0.6415], ["I", "3a", 0, 0, 0], ["O", "18f", 0.0299, 0.2208, 0.3982], ["O", "18f", 0.0381, 0.1934, 0.886]], "relaxed_in": "r²SCAN", "starting_structure": "a guess, made by putting other elements into another crystal's structure, and relaxing or resizing it with learned potentials"}, "ground_state": {"method": "r²SCAN", "program": "dft", "energy_above_hull_meV_per_atom": 2, "magnetic_order": "ferromagnetic", "kind_of_order_is_decided_in_this_method": false}, "notes_on_the_results": {"notes": ["The anisotropy is not settled, since the spins' response to spin–orbit coupling could not be solved.", "The remaining notes are on the crystal's structure and ground state.", "The magnetic order is undecided, since a rougher run with opposed spins, which are slight within the atomic spheres, ended near or below parallel spins and wasn't followed up."]}, "run_times": {"this_calculation": ["r²SCAN single point with force-theorem magnetic anisotropy, stopped by an error (19 atoms, 160 k-points, spin-polarised): 92 s on 16 vCPUs (Intel Xeon)."]}}